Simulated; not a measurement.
{"material": "Pm-3m CoAl(110) on I-42d CuGaS₂(101)", "family": "metals on semiconductors and insulators", "design": {"substrate": "CuGaS2", "film": "CoAl", "fit": 1}, "method": "One abrupt interface between two stoichiometric slabs in vacuum, at 0 K, with the film strained to the substrate. Indices are on the axes of each space group's standard setting. Each crystal was relaxed beforehand in r²SCAN+rVV10 in VASP. The learned potential PET-MAD ranked its faces and endings, and with D3 chose the arrangement, and but for magnetic metals and some other magnets set the film's thinning and inner displacements and each slab's far face, which DFT holds as they are. r²SCAN+rVV10 in our DFT code (PAW, 480 eV, dipole correction) relaxed up to 6 Å on each side of the interface, and the same atoms of each slab alone, for up to three pairs of endings. The values are those of the pair with the highest work of separation less the cost of its two cuts, which is the potential's less what the bare slabs gain in DFT. Band edges are those of the unstrained bulk crystals in HSE06, plus any spin–orbit shift from r²SCAN in VASP, lined up by the atoms' potentials in each slab's middle, and followed to the interface along any field there.", "check_against_measurements": {"summary": "The barriers were compared with published measurements on 249 pairs, whatever face was measured and with a pair's two barriers related by its measured gap, and were 0.45 eV off for electrons and 0.53 for holes (root mean square), with the largest misses on wide gaps. Their differences between two substrates under one metal beat predicting none, though for electrons only narrowly without the gaps of over 5 eV, but those between two metals on one substrate didn't: they were 0.44 eV off against 0.38, though 70% of those measured at 0.2 eV or more had the right sign. The works were compared with those of 62 pairs, mostly from liquid drops on ceramics or glass and then raised by 28% (the median by which the solid metals' calculated surface energies exceed their liquids' measured surface tensions), and were 0.76 J/m² too high on average, most of all on nitrides, SiC and diamond, and their differences were worse than predicting none (1.04 against 0.54 J/m²). The dipole is unchecked. Where two metals' barriers were calculated to differ by 0.65 eV or more, the measured difference was typically a third of that, so a ranking of metals is the calculation's, and may not hold in real contacts. The 25 electron barriers that were calculated at 0.6 eV or less, with 1.5 eV or more for holes, were 0.5 eV too low on average. About a fifth of the library was added after this comparison: most of its magnets, ordered alloys and semimetals, every crystal of over 24 atoms, and those with Pr, Nd or a noble gas. Eleven electron barriers with those metals, seven of them Cr's, were then 0.77 eV off, or 0.43 without Cr on BN, which was 2.2 eV too low. Three more were stopped unfinished.", "properties": {"electron barrier": {"bar": "missed, with an error in a change of substrate of 0.63 eV, against a bar of 0.40 and 1.31 for predicting no change", "least_change_taken_as_resolved": "0.65 eV"}, "hole barrier": {"bar": "missed, with an error in a change of substrate of 0.80 eV, against a bar of 0.40 and 1.71 for predicting no change", "least_change_taken_as_resolved": "0.8 eV"}}, "failed": {"a barrier's change between two metals on one substrate": "an error of 0.44 eV, against a bar of 0.40 and 0.38 for predicting no change", "work of separation": "an error in a change of 1.04 J/m², against a bar of 0.45 and 0.54 for predicting no change"}}, "known_limit": "Against measurements of liquid metals on crystals with a gap, this method's works of separation did worse than predicting no change. They are those of ideal, clean faces, and can be many times the measured ones, above all on diamond, SiC and nitrides. Our DFT code often warns that a k-mesh, which is shifted off Γ, lacks the crystal's symmetry. For 107 bulk crystals with that warning, the HSE06 gaps were within 0.1 eV of VASP's. Its effect on the slabs is untested.", "warnings": ["Nothing tests how far the two crystals would react in time, or whether this interface could be grown. Other faces, endings or oxygen contents can give very different values."], "caution": "Some of these results are doubtful; see the notes after them.", "substrate": {"formula": "CuGaS2", "space_group": "I-42d", "lattice_lengths_A": [5.306, 5.306, 10.462], "face": "(101)", "cells_in_the_ending": 1, "outer_planes_before_relaxing": "S, Ga at 0.6 Å, S at 1.2 Å, Ga at 1.8 Å", "on_the_relaxed_bare_face": "each element's outermost atom lies at a depth of 0.0 Å for S, 1.1 Å for Ga and 2.9 Å for Cu", "hse06_gap_eV": 2.18, "r2scan_rvv10_gap_without_spin_orbit_coupling_eV": 1.28, "spin_orbit_coupling_included": true, "bare_ionisation_energy_eV": 6.1, "bare_electron_affinity_eV": 3.92}, "film": {"formula": "CoAl", "space_group": "Pm-3m", "lattice_lengths_A": [2.817, 2.817, 2.817], "face": "(110)", "cells_in_the_ending": 1, "outer_planes_before_relaxing": "CoAl, CoAl at 2.0 Å", "on_the_relaxed_bare_face": "each element's outermost atom lies at a depth of 0.0 Å for Al and 0.2 Å for Co", "note": "The lattice lengths are the unstrained crystal's, and the bare levels the strained film's.", "bare_work_function_eV": 4.95}, "fit": "8 cells of CoAl(110) on 3 of CuGaS₂(101), with [1-1-1] along [1-3-1], in 93.4 Å² and 216 atoms; the film is strained by +4.1% and −0.1% in the plane and −0.9% along its normal", "values": {"electron_barrier_eV": 1.08, "hole_barrier_eV": 1.1, "work_of_separation_J_per_m2": 1.6, "shortest_distance_across_A": 2.2, "interface_dipole_eV": -0.05}, "standard_errors": {"work_of_separation_J_per_m2": 0.02, "electron_barrier_eV": 0.11, "hole_barrier_eV": 0.11, "interface_dipole_eV": 0.2, "shortest_distance_across_A": 0.01}, "definitions": {"electron_barrier_eV": "The substrate's conduction edge less the Fermi level.", "hole_barrier_eV": "The Fermi level less the substrate's valence edge.", "work_of_separation_J_per_m2": "The energy to part the interface into two relaxed slabs, with the film still strained.", "shortest_distance_across_A": "The shortest distance between an atom of the substrate and one of the film.", "interface_dipole_eV": "How far joining raises the film's levels against the substrate's, from where a common vacuum level puts them.", "standard_errors": "Rough allowances for tied endings, a field in a slab, charge in r²SCAN's bands or a semimetal's gap on the k-mesh. They aren't statistical, and leave out the method's own error."}, "search": ["the learned potential PET-MAD, with D3's dispersion, relaxed 32 placings of 2 pairs of endings, and has a work of separation of 1.60 J/m² for this one", "CuGaS₂ ends, before relaxing and in one cell of its face, in S, Ga at 0.6 Å, S at 1.2 Å, Ga at 1.8 Å", "CoAl ends, before relaxing and in one cell of its face, in CoAl, CoAl at 2.0 Å"], "other_endings": ["in the same DFT with CuGaS₂ ending in Cu, S at 0.6 Å, Cu at 1.2 Å, S at 1.8 Å, which ranks 0.04 J/m² behind: electron barrier 0.86 eV, hole barrier 1.32 eV, dipole +0.36 eV and work of separation 1.56 J/m², with a bare ionisation energy of 5.91 eV for CuGaS₂ and Co–S nearest across (its joined cell's furthest atom, of Cu, moved 1.59 Å; less sure, for a rearranged joined cell)", "another pair of endings ties with the first, in this ranking or in the potential's alone, so its values could have come first"], "bonding": "shortest distance across 2.20 Å (Co–S, the film's atom first); contacts within 1.17 times their covalent radii and 0.7 Å of both atoms' shortest: Co–S 6.4 per nm² at 2.20–2.50 Å, Co–Ga 3.2 per nm² at 2.24–2.49 Å, Al–S 3.2 per nm² at 2.25–2.47 Å, Al–Ga 2.1 per nm² at 2.62–2.82 Å", "structure": {"cell_A": [[7.958, 5.865, 0.0], [-7.958, 5.865, 0.0], [0.0, 0.0, 48.0]], "symbols": "Cu S Cu S Ga S Ga S Cu S Cu S Ga S Ga S Cu S Cu S Ga S Ga S Cu S Cu S Ga S Ga S Cu S Cu S Ga S Ga S Cu S Cu S Ga S Ga S Cu S Cu S Ga S Ga S Cu S Cu S Ga S Ga S Cu S Cu S Ga S Ga S Cu S Cu S Ga S Ga S Cu S Cu S Ga S Ga S Cu S Cu S Ga S Ga S Cu S Cu S Ga S Ga S Cu S Cu S Ga S Ga S Cu S Cu S Ga S Ga S Co Al Co Al Co Al Co Al Co Al Co Al Co Al Co Al Co Al Co Al Co Al Co Al Co Al Co Al Co Al Co Al Co Al Co Al Co Al Co Al Co Al Co Al Co Al Co Al Co Al Co Al Co Al Co Al Co Al Co Al Co Al Co Al Co Al Co Al Co Al Co Al Co Al Co Al Co Al Co Al Co Al Co Al Co Al Co Al Co Al Co Al Co Al Co Al", "substrate_atoms": 120, "positions_from_the_learned_potential_A": [[-0.07, 0.27, 7.42], [1.01, 7.43, 6.87], [2.35, 8.72, 8.08], [-6.54, 4.95, 8.38], [0.09, 6.82, 8.83], [-1.29, 8.55, 9.53], [-0.01, 10.35, 10.12], [1.32, 6.25, 10.71], [2.65, 8.0, 11.28], [1.33, 9.76, 11.88], [-5.31, 5.66, 12.47], [-1.33, 7.43, 13.06], [-0.0, 9.2, 13.66], [-3.98, 5.1, 14.25], [2.65, 6.86, 14.84], [1.33, 8.63, 15.43], [-5.31, 4.53, 16.02], [-1.32, 6.3, 16.62], [-0.0, 8.06, 17.21], [-3.98, 3.96, 17.8], [-0.0, 11.6, 18.39], [1.32, 7.5, 18.98], [2.65, 9.26, 19.57], [-6.63, 5.17, 20.17], [-0.0, 6.93, 20.76], [-1.32, 8.7, 21.35], [-0.0, 10.46, 21.94], [1.33, 6.36, 22.53], [2.65, 8.13, 23.12], [1.32, 9.9, 23.71], [-5.32, 5.81, 24.28], [-1.31, 7.58, 24.87], [-0.0, 9.34, 25.49], [-4.0, 5.22, 26.04], [2.72, 6.83, 26.92], [1.38, 8.67, 27.19], [-5.48, 4.73, 27.72], [-1.45, 6.57, 28.39], [0.23, 8.09, 29.11], [-4.18, 4.08, 29.54], [2.58, 6.13, 7.42], [-4.3, 7.43, 6.87], [-2.96, 8.72, 8.08], [4.07, 4.95, 8.38], [-5.22, 6.82, 8.83], [1.36, 2.68, 9.53], [2.65, 4.49, 10.12], [-3.99, 6.25, 10.71], [-2.65, 8.0, 11.28], [3.98, 3.9, 11.88], [5.31, 5.66, 12.47], [1.33, 1.56, 13.06], [2.65, 3.33, 13.66], [6.63, 5.1, 14.25], [-2.65, 6.86, 14.84], [-3.98, 8.63, 15.43], [5.31, 4.53, 16.02], [-6.63, 6.3, 16.62], [2.65, 2.2, 17.21], [-1.33, 9.83, 17.8], [2.65, 5.73, 18.39], [-3.98, 7.5, 18.98], [-2.65, 9.26, 19.57], [3.98, 5.17, 20.17], [-5.31, 6.93, 20.76], [1.33, 2.83, 21.35], [2.65, 4.6, 21.94], [-3.98, 6.36, 22.53], [-2.65, 8.13, 23.12], [3.98, 4.03, 23.71], [5.32, 5.8, 24.3], [1.33, 1.72, 24.9], [2.61, 3.51, 25.47], [6.74, 5.34, 26.03], [-2.71, 7.0, 26.58], [4.1, 3.04, 27.13], [5.43, 4.77, 27.79], [-6.33, 6.68, 28.47], [-4.45, 8.03, 29.13], [-0.8, 10.31, 29.27], [-2.73, 6.13, 7.42], [-1.65, 1.56, 6.87], [-0.3, 2.85, 8.08], [-1.23, 4.95, 8.38], [5.39, 6.82, 8.83], [4.01, 8.55, 9.53], [-2.66, 4.49, 10.12], [6.62, 6.25, 10.71], [0.0, 2.14, 11.28], [-1.32, 3.9, 11.88], [-0.0, 5.66, 12.47], [3.98, 7.43, 13.06], [-2.65, 3.33, 13.66], [1.32, 5.1, 14.25], [-0.0, 1.0, 14.84], [-1.33, 2.77, 15.43], [-0.0, 4.53, 16.02], [3.98, 6.3, 16.62], [-2.65, 2.2, 17.21], [1.33, 3.96, 17.8], [-2.65, 5.73, 18.39], [-1.33, 1.63, 18.98], [-0.0, 3.4, 19.57], [-1.33, 5.17, 20.17], [5.31, 6.93, 20.76], [3.98, 8.7, 21.35], [-2.65, 4.6, 21.94], [6.63, 6.36, 22.53], [-0.0, 2.27, 23.12], [-1.33, 4.03, 23.71], [0.01, 5.8, 24.31], [3.91, 7.47, 24.96], [-2.74, 3.42, 25.39], [1.26, 5.21, 26.15], [0.11, 1.25, 26.8], [-1.5, 2.83, 27.22], [-0.33, 4.72, 27.73], [4.01, 6.21, 28.81], [-2.53, 2.22, 29.18], [0.68, 3.92, 29.62], [-1.92, 5.38, 40.99], [-3.91, 3.92, 41.13], [-3.91, 5.38, 39.08], [-1.92, 3.92, 39.12], [-1.92, 5.38, 37.14], [-3.91, 3.92, 37.15], [-3.91, 5.4, 35.19], [-1.92, 3.93, 35.19], [-1.91, 5.43, 33.25], [-3.92, 3.93, 33.26], [-3.89, 5.33, 31.33], [-1.91, 4.01, 31.36], [2.06, 8.31, 40.99], [0.07, 6.85, 41.13], [0.07, 8.32, 39.08], [2.06, 6.85, 39.12], [2.06, 8.32, 37.14], [0.07, 6.85, 37.15], [0.08, 8.31, 35.19], [2.07, 6.85, 35.19], [2.08, 8.33, 33.26], [0.08, 6.82, 33.24], [0.11, 8.24, 31.38], [2.04, 6.89, 31.24], [-1.92, 2.45, 40.99], [4.05, 6.85, 41.13], [4.05, 8.32, 39.08], [6.04, 6.85, 39.12], [-1.92, 2.45, 37.14], [4.05, 6.85, 37.15], [4.06, 8.32, 35.19], [6.04, 6.84, 35.18], [-1.91, 2.45, 33.26], [4.05, 6.86, 33.2], [4.13, 8.42, 31.29], [6.1, 6.84, 31.35], [2.06, 2.45, 40.99], [0.07, 0.98, 41.13], [0.07, 2.45, 39.08], [-5.9, 6.85, 39.12], [2.06, 2.45, 37.14], [0.07, 0.98, 37.15], [0.07, 2.44, 35.18], [-5.91, 6.85, 35.17], [2.06, 2.44, 33.19], [0.07, 0.98, 33.18], [-0.04, 2.55, 31.23], [-5.97, 6.79, 31.14], [2.06, 5.38, 40.99], [0.07, 3.92, 41.13], [0.07, 5.38, 39.08], [2.06, 3.92, 39.12], [2.06, 5.38, 37.14], [0.07, 3.92, 37.15], [0.08, 5.38, 35.19], [2.07, 3.91, 35.17], [2.09, 5.39, 33.22], [0.09, 3.91, 33.24], [0.09, 5.29, 31.33], [2.24, 3.94, 31.24], [6.04, 5.38, 40.99], [4.05, 3.92, 41.13], [4.05, 5.38, 39.08], [-1.92, 9.78, 39.12], [6.04, 5.38, 37.14], [4.05, 3.92, 37.15], [4.05, 5.38, 35.18], [-1.93, 9.77, 35.17], [6.01, 5.36, 33.22], [4.06, 3.93, 33.19], [4.04, 5.56, 31.17], [-2.04, 9.7, 31.17], [-5.9, 5.38, 40.99], [0.07, 9.78, 41.13], [0.07, 11.25, 39.08], [2.06, 9.78, 39.12], [-5.9, 5.38, 37.14], [0.07, 9.78, 37.15], [0.06, 11.25, 35.18], [2.06, 9.79, 35.19], [-5.93, 5.38, 33.21], [0.04, 9.78, 33.23], [0.03, 11.12, 31.28], [2.01, 9.75, 31.25], [-1.92, 8.31, 40.99], [-3.91, 6.85, 41.13], [-3.91, 8.32, 39.08], [-1.92, 6.85, 39.12], [-1.92, 8.32, 37.14], [-3.91, 6.85, 37.15], [-3.91, 8.31, 35.18], [-1.92, 6.86, 35.19], [-1.92, 8.29, 33.2], [-3.92, 6.84, 33.22], [-3.93, 8.22, 31.28], [-1.92, 6.83, 31.05]], "relaxed_positions_A": [[-0.07, 0.27, 7.42], [1.01, 7.43, 6.87], [2.35, 8.72, 8.08], [-6.54, 4.95, 8.38], [0.09, 6.82, 8.83], [-1.29, 8.55, 9.53], [-0.01, 10.35, 10.12], [1.32, 6.25, 10.71], [2.65, 8.0, 11.28], [1.33, 9.76, 11.88], [-5.31, 5.66, 12.47], [-1.33, 7.43, 13.06], [0.0, 9.2, 13.66], [-3.98, 5.1, 14.25], [2.65, 6.86, 14.84], [1.33, 8.63, 15.43], [-5.31, 4.53, 16.02], [-1.32, 6.3, 16.62], [0.0, 8.06, 17.21], [-3.98, 3.96, 17.8], [0.0, 11.6, 18.39], [1.32, 7.5, 18.98], [2.65, 9.26, 19.57], [-6.63, 5.17, 20.17], [0.0, 6.93, 20.76], [-1.32, 8.7, 21.35], [0.0, 10.46, 21.94], [1.33, 6.36, 22.53], [2.65, 8.13, 23.12], [1.32, 9.9, 23.71], [-5.31, 5.81, 24.29], [-1.31, 7.57, 24.87], [0.01, 9.33, 25.5], [-3.99, 5.22, 26.04], [2.71, 6.86, 26.88], [1.36, 8.68, 27.21], [-5.47, 4.72, 27.74], [-1.45, 6.55, 28.37], [0.16, 8.13, 29.13], [-4.17, 4.08, 29.57], [2.58, 6.13, 7.42], [-4.3, 7.43, 6.87], [-2.96, 8.72, 8.08], [4.07, 4.95, 8.38], [-5.22, 6.82, 8.83], [1.36, 2.68, 9.53], [2.65, 4.49, 10.12], [-3.99, 6.25, 10.71], [-2.65, 8.0, 11.28], [3.98, 3.9, 11.88], [5.31, 5.66, 12.47], [1.33, 1.56, 13.06], [2.65, 3.33, 13.66], [6.63, 5.1, 14.25], [-2.65, 6.86, 14.84], [-3.98, 8.63, 15.43], [5.31, 4.53, 16.02], [-6.63, 6.3, 16.62], [2.65, 2.2, 17.21], [-1.33, 9.83, 17.8], [2.65, 5.73, 18.39], [-3.98, 7.5, 18.98], [-2.65, 9.26, 19.57], [3.98, 5.17, 20.17], [-5.31, 6.93, 20.76], [1.33, 2.83, 21.35], [2.65, 4.6, 21.94], [-3.98, 6.36, 22.53], [-2.65, 8.13, 23.12], [3.98, 4.03, 23.71], [5.32, 5.8, 24.29], [1.33, 1.72, 24.9], [2.61, 3.5, 25.47], [6.73, 5.33, 26.01], [-2.71, 7.02, 26.57], [4.09, 3.03, 27.14], [5.41, 4.77, 27.77], [-6.33, 6.68, 28.45], [-4.43, 8.03, 29.16], [-0.84, 10.34, 29.26], [-2.73, 6.13, 7.42], [-1.65, 1.56, 6.87], [-0.3, 2.85, 8.08], [-1.23, 4.95, 8.38], [5.39, 6.82, 8.83], [4.01, 8.55, 9.53], [-2.66, 4.49, 10.12], [6.62, 6.25, 10.71], [0.0, 2.14, 11.28], [-1.32, 3.9, 11.88], [0.0, 5.66, 12.47], [3.98, 7.43, 13.06], [-2.65, 3.33, 13.66], [1.32, 5.1, 14.25], [0.0, 1.0, 14.84], [-1.33, 2.77, 15.43], [0.0, 4.53, 16.02], [3.98, 6.3, 16.62], [-2.65, 2.2, 17.21], [1.33, 3.96, 17.8], [-2.65, 5.73, 18.39], [-1.33, 1.63, 18.98], [0.0, 3.4, 19.57], [-1.33, 5.17, 20.17], [5.31, 6.93, 20.76], [3.98, 8.7, 21.35], [-2.65, 4.6, 21.94], [6.63, 6.36, 22.53], [0.0, 2.27, 23.12], [-1.33, 4.03, 23.71], [0.01, 5.8, 24.31], [3.91, 7.48, 24.95], [-2.74, 3.42, 25.41], [1.26, 5.21, 26.15], [0.1, 1.24, 26.79], [-1.5, 2.82, 27.23], [-0.31, 4.71, 27.74], [3.98, 6.23, 28.78], [-2.58, 2.23, 29.18], [0.7, 3.93, 29.64], [-1.92, 5.38, 41.03], [-3.91, 3.91, 41.17], [-3.91, 5.38, 39.12], [-1.92, 3.91, 39.16], [-1.92, 5.38, 37.18], [-3.91, 3.91, 37.19], [-3.91, 5.39, 35.23], [-1.91, 3.92, 35.23], [-1.91, 5.41, 33.3], [-3.92, 3.93, 33.29], [-3.89, 5.32, 31.36], [-1.91, 4.0, 31.4], [2.06, 8.31, 41.03], [0.07, 6.84, 41.17], [0.07, 8.31, 39.12], [2.06, 6.84, 39.16], [2.06, 8.31, 37.18], [0.07, 6.84, 37.19], [0.07, 8.31, 35.22], [2.07, 6.84, 35.23], [2.08, 8.32, 33.29], [0.08, 6.81, 33.26], [0.11, 8.23, 31.41], [2.04, 6.88, 31.28], [-1.92, 2.44, 41.03], [4.05, 6.84, 41.17], [4.05, 8.31, 39.12], [6.04, 6.84, 39.16], [-1.92, 2.45, 37.18], [4.05, 6.84, 37.19], [4.06, 8.31, 35.23], [6.04, 6.84, 35.22], [-1.91, 2.45, 33.29], [4.06, 6.86, 33.23], [4.12, 8.41, 31.3], [6.1, 6.85, 31.37], [2.06, 2.44, 41.03], [0.07, 0.98, 41.17], [0.07, 2.44, 39.12], [-5.9, 6.84, 39.16], [2.06, 2.45, 37.18], [0.07, 0.98, 37.19], [0.07, 2.44, 35.21], [-5.9, 6.85, 35.21], [2.06, 2.44, 33.23], [0.08, 0.98, 33.2], [-0.02, 2.57, 31.27], [-5.97, 6.79, 31.17], [2.06, 5.38, 41.03], [0.07, 3.91, 41.17], [0.07, 5.38, 39.12], [2.06, 3.91, 39.16], [2.06, 5.38, 37.18], [0.07, 3.91, 37.19], [0.08, 5.38, 35.23], [2.07, 3.91, 35.22], [2.09, 5.38, 33.26], [0.1, 3.91, 33.28], [0.08, 5.28, 31.36], [2.24, 3.93, 31.28], [6.04, 5.38, 41.03], [4.05, 3.91, 41.17], [4.05, 5.38, 39.12], [-1.92, 9.78, 39.16], [6.04, 5.38, 37.18], [4.05, 3.91, 37.19], [4.06, 5.37, 35.21], [-1.92, 9.76, 35.21], [6.02, 5.36, 33.25], [4.07, 3.93, 33.21], [4.04, 5.56, 31.19], [-2.02, 9.69, 31.19], [-5.9, 5.38, 41.03], [0.07, 9.78, 41.17], [0.07, 11.24, 39.12], [2.06, 9.78, 39.16], [-5.9, 5.38, 37.18], [0.07, 9.78, 37.19], [0.06, 11.24, 35.21], [2.06, 9.78, 35.23], [-5.93, 5.38, 33.24], [0.05, 9.77, 33.25], [0.03, 11.13, 31.29], [2.01, 9.74, 31.28], [-1.92, 8.31, 41.03], [-3.91, 6.84, 41.17], [-3.91, 8.31, 39.12], [-1.92, 6.84, 39.16], [-1.92, 8.31, 37.18], [-3.91, 6.84, 37.19], [-3.91, 8.31, 35.21], [-1.92, 6.86, 35.23], [-1.92, 8.29, 33.23], [-3.92, 6.83, 33.24], [-3.93, 8.22, 31.33], [-1.9, 6.82, 31.09]], "largest_force_eV_per_A": 0.019}, "notes_on_the_results": {"warnings": ["The crystals have begun to react or mix, and the values include that. These atoms have lost at least half of their shortest bonds to their own crystal, and are bonded to the other: 1 S of CuGaS₂ (from Ga to Co)."]}, "run_times": ["structure search with the learned potential PET-MAD and D3 (216 atoms): 579 s on 16 vCPUs (AMD EPYC).", "r²SCAN+rVV10 potentials and edges of a bulk crystal in our DFT code (8 atoms): 7 s on 16 vCPUs (AMD EPYC).", "HSE06 band edges of a bulk crystal in our DFT code (8 atoms): 11 s on 16 vCPUs (AMD EPYC).", "r²SCAN+rVV10 relaxation of a slab in our DFT code, 5 runs (96 to 216 atoms): 85 to 862 s each on 16 vCPUs (AMD EPYC, Intel Xeon).", "r²SCAN+rVV10 single point of a slab in our DFT code, 2 runs (216 atoms): 329 s each on 60 vCPUs (AMD EPYC).", "r²SCAN+rVV10 single point of a slab in our DFT code, 3 runs (96 to 120 atoms): 99 to 247 s each on 16 vCPUs (AMD EPYC, Intel Xeon)."]}